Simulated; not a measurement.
{"formula": "MnAl4", "space_group": "Cm", "property": "altermagnetism and spin splitting", "method": {"name": "r²SCAN", "program": "dft", "known_error": "Its classing of a given order agreed with a second analysis for all 137 antiferromagnets in our tests, so it is as sure as the calculated order and structure."}, "notes": ["The remaining notes are on the crystal's structure and ground state.", "r²SCAN can give a metal moments that are too large, or that the real one lacks, and can choose the wrong order."], "caution": "The crystal's structure or ground state is in some doubt; see the notes after the results.", "structure": {"cell": {"a": 5.106, "b": 17.383, "c": 5.033, "beta": 99.64}, "sites": [["Mn", "2a", 0, 0, 0], ["Mn", "4b", 0.1422, 0.3621, 0.6545], ["Al", "2a", 0.4908, 0, 0.8433], ["Al", "2a", 0.8354, 0, 0.4806], ["Al", "4b", 0.1512, 0.118, 0.7731], ["Al", "4b", 0.2689, 0.2295, 0.3972], ["Al", "4b", 0.3063, 0.3743, 0.1727], ["Al", "4b", 0.3267, 0.0754, 0.3053], ["Al", "4b", 0.4525, 0.2466, 0.9119]], "relaxed_in": "r²SCAN", "starting_structure": "a guess, made by putting other elements into another crystal's structure, and relaxing or resizing it with learned potentials"}, "values": {"is_altermagnet": false, "largest_spin_moment_within_a_sphere_μB": 2.25}, "ground_state": {"method": "r²SCAN", "program": "dft", "energy_above_hull_meV_per_atom": 28, "magnetic_order": "antiferromagnetic"}, "notes_on_the_results": {"notes": ["In the calculated order, spins are parallel out to 3.32 Å, and opposed in all of the Mn1–Mn2 pairs at 4.63 Å and in half of the Mn2–Mn2 pairs at 4.66 Å. An element's sites are numbered as they come in the structure. The real crystal's pattern can be another.", "It isn't an altermagnet, since a translation takes one spin's atoms to the other's, which makes the two spins' bands the same at every k-point. None of the orders that were searched is one.", "The remaining notes are on the crystal's structure and ground state.", "In its magnetic order, a distortion shifts atoms by up to 0.01 Å, which is averaged out in the structure that is given."]}}